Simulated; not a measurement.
{"formula": "Cs6RaI8", "space_group": "R-3", "property": "Bader charges", "method": {"name": "r²SCAN+rVV10, with Bader's analysis of the density", "program": "our DFT code", "known_error": "In our tests on over 100 crystals, our DFT code's and VASP's mean charges of an element differed by 0.01 e in the median, and by about 0.3 e at most, in perchlorates, where our DFT code's match a calculation with all the electrons."}, "notes": ["A Bader charge is not an oxidation state: in a salt it's usually smaller, and in an alloy it also counts how the atoms share the space.", "Our own script averages the atoms' charges, and gives any maximum of the density on a bond between two like atoms of a non-metal or metalloid to those atoms.", "The values leave out spin–orbit coupling.", "The remaining notes are on the crystal's structure and ground state.", "Nearly all the compounds of Ra from which the hull is built are copies of like elements' compounds, so a missing competing phase is likelier than usual.", "The gap of a halide in r²SCAN+rVV10 is typically 25 to 35% too narrow, by our tests.", "With spin–orbit coupling a gap in r²SCAN+rVV10 is usually too narrow, so it needn't be nearer the real one than the gap without."], "structure": {"cell": {"a": 11.221, "c": 22.446}, "sites": [["Cs", "18f", 0.0127, 0.4024, 0.9215], ["Ra", "3a", 0, 0, 0], ["I", "6c", 0, 0, 0.3404], ["I", "18f", 0.0068, 0.262, 0.0869]], "relaxed_in": "r²SCAN+rVV10", "starting_structure": "a guess, made by putting other elements into another crystal's structure, with its cell estimated from like compounds, by learned potentials and a fit to DFT's volumes"}, "values": {"mean_charges_e": {"Cs": 0.82, "Ra": 1.52, "I": -0.8}, "mean_basin_volumes_Å3": {"Cs": 40.5, "Ra": 33.5, "I": 59.1}}, "ground_state": {"method": "r²SCAN+rVV10", "program": "our DFT code", "energy_above_hull_meV_per_atom": 52, "magnetic_order": "none"}, "notes_on_the_results": {"notes": ["The basins leave out 8% of the cell, where the density is under 0.001 electrons per bohr³."]}, "run_times": {"this_property": ["Our DFT code, r²SCAN+rVV10 single point with Bader charges (15 atoms, 4×4×4 k-mesh): 36 s on 16 vCPUs (Intel Xeon)."]}}